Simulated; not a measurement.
{"formula": "CoFeN2", "space_group": "R3m", "property": "magnetic ground state among collinear orders", "method": {"name": "r²SCAN", "program": "dft", "known_error": "On metals of V to Ni other than oxides and halides in our tests, it told rightly whether a magnet has a net moment or is an antiferromagnet in 82 of 96, made strong magnets' net moments 14% too large on average, and gave moments to 13 of 22 that have no magnetic order. Its competing phases and elements may have used any of our builds. Put on one zero, their energies agreed within 0.13 meV per atom in nine of ten, but about one magnetic run in fifty ended in another state."}, "notes": ["The moments are spins alone, and a site's is that within a sphere whose radius is about 0.4 of its atom's shortest bond.", "A label such as N1 counts that element's sites, in the structure's order.", "Plain r²SCAN's moments in the antiferromagnetic metals that we tested were about right where the measured ones are large, but 1 to 2 μB too high where those are about 2 μB or less. Plain r²SCAN also gives moments, small or large, to many metals that have no magnetic order."], "caution": "Some of these results are doubtful; see the notes after them.", "structure": {"cell": {"a": 3.073, "c": 15.015}, "sites": [["Co", "3a", 0, 0, 0], ["Fe", "3a", 0, 0, 0.4977], ["N", "3a", 0, 0, 0.3734], ["N", "3a", 0, 0, 0.8742]], "relaxed_in": "r²SCAN", "starting_structure": "a guess, made by putting other elements into another crystal's structure, and relaxing or resizing it with learned potentials"}, "values": {"magnetic_order": "antiferromagnetic", "kind_of_order_is_decided_in_this_method": true, "net_moment_μB_per_formula_unit": 0.0, "site_moments_μB": {"Co": [1.69, -1.69], "Fe": [2.68, -2.68], "N1": [0.04, -0.04]}, "list_of_orders": [{"order": "the ground state's order (spins opposed in 2/3 of the Co–Fe pairs at 3.02 Å and 2/3 at 3.11 Å)", "energy_meV_per_magnetic_atom": -92}, {"order": "spins opposed in 2/3 of the Co–Fe pairs at 3.02 Å and 1/3 at 3.11 Å", "energy_meV_per_magnetic_atom": -54}, {"order": "spins opposed in 1/3 of the Co–Fe pairs at 3.02 Å and 2/3 at 3.11 Å", "energy_meV_per_magnetic_atom": -46}, {"order": "spins opposed in 1/3 of the Co–Fe pairs at 3.02 Å and 1/3 at 3.11 Å", "energy_meV_per_magnetic_atom": -28}, {"order": "Co opposed to Fe (spins opposed in all of the Co–Fe pairs at 3.02 Å and all at 3.11 Å)", "energy_meV_per_magnetic_atom": 0}]}, "ground_state": {"method": "r²SCAN", "program": "dft", "energy_above_hull_meV_per_atom": 139}, "notes_on_the_results": {"notes": ["By their coarse meshes of k-points, the list's energies can be several meV off.", "Spins are opposed in 2/3 of the Co–Fe pairs at 3.04 Å and in 2/3 of the Co–Co pairs at 3.07 Å. The spins form alternating (110) layers, 1.5 Å apart.", "This is the lowest state found from 24 collinear starts. The list's distances and energies, per Co or Fe atom, are from rougher runs with fewer k-points, on one structure close to the final one. With the two compared states relaxed and with the full k-points, this state lies 27 meV per Co or Fe atom below parallel spins. The list leaves out further states, from +59 up.", "In its magnetic order, a distortion strains the crystal by up to 2.3% and shifts atoms by up to 0.02 Å, which is averaged out in the structure that is given.", "In the relaxed state with parallel spins, an ion's moment is under half of its size here, so that difference isn't a coupling of the spins."]}}